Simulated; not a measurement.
{"formula": "Ba3Ge6O9N4", "space_group": "P3", "property": "phonon spectrum", "method": {"name": "harmonic phonons by finite displacements in r²SCAN", "program": "The DFT code for the forces and phonopy 4.13 for the interpolation, with our own scripts for the force constants and sums", "known_error": "In our tests of r²SCAN on insulators without moments, the highest optical frequency at Γ, without any longitudinal shift, was typically 1.3% from the measured one (91 crystals) and the entropy at 298 K 1.2% (62), with nine in ten within about 6 and 4%, but one soft polar mode was 30% too low."}, "notes": ["The force constants are from frozen waves at 4 distinct wavevectors, on a superlattice that is at least 13 Å across.", "The LO–TO splitting is from Born charges and ε∞ found by perturbation theory with r²SCAN.", "The optical frequencies at Γ are without the shift of the longitudinal modes.", "The sums over the modes are given whether or not the crystal survives to each temperature, and leave out anharmonicity and thermal expansion.", "An instability between the calculated wavevectors could be missed, as could a weak one to a uniform strain.", "The Debye temperature is that of a Debye spectrum with the same mean frequency, and can lie far from the usual one, which rests on the sound waves.", "The dispersion's lines are in the reciprocal axes of the conventional cell, and run from Γ up to the wave that doubles the primitive cell. A point with * is interpolated, which is least sure for the lowest branches, and can make a real mode imaginary. At ζ = 0 the longitudinal modes have their shift for that direction.", "The remaining notes are on the crystal's structure and ground state.", "The gap in r²SCAN is typically 20 to 30% too narrow, by our tests."], "structure": {"cell": {"a": 7.54, "c": 6.974}, "sites": [["Ba", "1a", 0, 0, 0], ["Ba", "1b", "1/3", "2/3", 0.1364], ["Ba", "1c", "2/3", "1/3", 0.1728], ["Ge", "3d", 0.037, 0.7818, 0.4745], ["Ge", "3d", 0.4456, 0.0672, 0.6996], ["O", "3d", 0.0043, 0.3745, 0.9327], ["O", "3d", 0.1165, 0.42, 0.5178], ["O", "3d", 0.2935, 0.2886, 0.2378], ["N", "1a", 0, 0, 0.5334], ["N", "3d", 0.4197, 0.2936, 0.6432]], "relaxed_in": "r²SCAN", "starting_structure": "a guess, made by putting other elements into another crystal's structure, and relaxing or resizing it with learned potentials"}, "values": {"has_imaginary_modes": false, "highest_frequency_cm-1": 892, "optical_frequencies_at_gamma_cm-1": [64, 64, 66, 80, 95, 95, 101, 101, 111, 112, 112, 128, 128, 136, 159, 172, 172, 180, 198, 210, 210, 223, 223, 238, 242, 242, 259, 259, 277, 277, 277, 291, 295, 295, 306, 328, 330, 330, 360, 396, 398, 398, 426, 524, 524, 561, 735, 735, 754, 766, 766, 771, 771, 786, 786, 795, 805, 827, 847, 847, 871, 871, 874], "highest_longitudinal_frequency_at_gamma_cm-1": 892, "frequencies_at_zone_boundary_cm-1": {"A": [46, 46, 60, 60, 68, 76, 82, 82, 95, 100, 100, 108, 108, 109, 122, 122, 149, 171, 171, 172, 181, 193, 210, 210, 220, 220, 238, 243, 243, 258, 261, 261, 281, 281, 283, 295, 295, 314, 330, 330, 338, 369, 392, 396, 396, 442, 524, 524, 563, 734, 734, 767, 767, 771, 771, 787, 787, 794, 805, 824, 834, 847, 847, 871, 871, 892], "M": [50, 56, 65, 70, 73, 76, 86, 88, 96, 99, 108, 111, 114, 123, 125, 132, 138, 147, 158, 168, 172, 185, 202, 210, 221, 232, 240, 248, 255, 256, 263, 270, 277, 283, 288, 290, 294, 316, 318, 339, 358, 387, 390, 397, 405, 426, 525, 538, 556, 740, 749, 758, 765, 767, 773, 778, 789, 795, 798, 815, 842, 845, 853, 872, 875, 881], "L": [50, 58, 62, 66, 71, 73, 75, 82, 90, 99, 102, 112, 115, 124, 127, 136, 146, 152, 156, 163, 171, 180, 200, 203, 218, 234, 238, 248, 254, 261, 266, 272, 274, 279, 281, 290, 298, 318, 322, 330, 346, 365, 389, 396, 405, 442, 525, 537, 556, 738, 743, 760, 768, 771, 776, 782, 791, 793, 798, 815, 843, 846, 850, 873, 875, 877]}, "dispersion_cm-1": {"(ζ, 0, 0)": {"ζ = 0": [0, 0, 0, 64, 66, 71, 80, 95, 95, 101, 102, 111, 112, 117, 128, 131, 136, 159, 172, 172, 180, 198, 210, 217, 223, 224, 238, 242, 242, 259, 260, 277, 277, 287, 291, 295, 306, 310, 328, 330, 360, 371, 396, 398, 402, 426, 524, 534, 561, 735, 754, 760, 766, 770, 771, 777, 786, 795, 805, 827, 838, 847, 849, 871, 874, 877], "ζ = 1/4*": [30, 42, 59, 65, 73, 77, 81, 85, 90, 101, 106, 111, 113, 116, 127, 131, 140, 143, 168, 173, 181, 191, 206, 210, 220, 227, 240, 247, 257, 257, 260, 271, 274, 284, 288, 293, 302, 312, 322, 338, 357, 380, 393, 397, 404, 426, 524, 536, 559, 737, 753, 758, 766, 768, 772, 778, 783, 796, 809, 815, 842, 846, 851, 871, 874, 880], "ζ = 1/2": [50, 56, 65, 70, 73, 76, 86, 88, 96, 99, 108, 111, 114, 123, 125, 132, 138, 147, 158, 168, 172, 185, 202, 210, 221, 232, 240, 248, 255, 256, 263, 270, 277, 283, 288, 290, 294, 316, 318, 339, 358, 387, 390, 397, 405, 426, 525, 538, 556, 740, 749, 758, 765, 767, 773, 778, 789, 795, 798, 815, 842, 845, 853, 872, 875, 881]}, "(ζ, ζ, 0)": {"ζ = 0": [0, 0, 0, 64, 66, 71, 80, 95, 95, 101, 102, 111, 112, 117, 128, 131, 136, 159, 172, 172, 180, 198, 210, 217, 223, 224, 238, 242, 242, 259, 260, 277, 277, 287, 291, 295, 306, 310, 328, 330, 360, 371, 396, 398, 402, 426, 524, 534, 561, 735, 754, 760, 766, 770, 771, 777, 786, 795, 805, 827, 838, 847, 849, 871, 874, 877], "ζ = 1/3*": [60, 62, 62, 68, 70, 72, 87, 90, 93, 101, 109, 113, 118, 124, 124, 127, 139, 139, 167, 178, 180, 185, 194, 208, 212, 228, 237, 248, 254, 259, 263, 269, 273, 286, 286, 289, 305, 312, 314, 342, 357, 388, 391, 396, 406, 426, 524, 541, 555, 745, 745, 760, 765, 767, 772, 784, 786, 790, 795, 821, 836, 849, 853, 873, 874, 881], "ζ = 1/2": [50, 56, 65, 70, 73, 76, 86, 88, 96, 99, 108, 111, 114, 123, 125, 132, 138, 147, 158, 168, 172, 185, 202, 210, 221, 232, 240, 248, 255, 256, 263, 270, 277, 283, 288, 290, 294, 316, 318, 339, 358, 387, 390, 397, 405, 426, 525, 538, 556, 740, 749, 758, 765, 767, 773, 778, 789, 795, 798, 815, 842, 845, 853, 872, 875, 881]}, "(0, 0, ζ)": {"ζ = 0": [0, 0, 0, 64, 64, 67, 81, 95, 95, 101, 101, 112, 112, 128, 128, 136, 152, 160, 172, 172, 180, 198, 210, 210, 223, 223, 238, 242, 242, 259, 259, 277, 277, 277, 293, 295, 295, 307, 329, 330, 330, 369, 396, 398, 398, 436, 524, 524, 565, 735, 735, 766, 766, 771, 771, 786, 786, 794, 805, 823, 834, 847, 847, 871, 871, 892], "ζ = 1/4*": [30, 33, 50, 58, 67, 68, 81, 87, 89, 99, 99, 112, 115, 122, 125, 134, 148, 165, 171, 172, 176, 197, 208, 212, 222, 223, 240, 242, 243, 259, 260, 266, 276, 283, 289, 294, 296, 310, 330, 330, 334, 369, 394, 396, 397, 439, 524, 524, 564, 734, 735, 766, 766, 771, 771, 786, 787, 794, 805, 824, 834, 847, 847, 871, 871, 892], "ζ = 1/2": [46, 46, 60, 60, 68, 76, 82, 82, 95, 100, 100, 108, 108, 109, 122, 122, 149, 171, 171, 172, 181, 193, 210, 210, 220, 220, 238, 243, 243, 258, 261, 261, 281, 281, 283, 295, 295, 314, 330, 330, 338, 369, 392, 396, 396, 442, 524, 524, 563, 734, 734, 767, 767, 771, 771, 787, 787, 794, 805, 824, 834, 847, 847, 871, 871, 892]}}, "density_of_states": {"bin_width_cm-1": 50, "percent_of_modes": [1, 14, 12, 7, 8, 13, 6, 5, 3, 0, 3, 2, 0, 0, 3, 11, 6, 5]}, "mean_frequency_cm-1": 377, "mean_frequency_by_element_cm-1": {"Ba": 89, "Ge": 293, "O": 425, "N": 610}, "debye_temperature_of_the_mean_frequency_K": 723, "widest_gap_cm-1": 169, "branch_groups": [{"branches": 45, "range_cm-1": [0, 407], "kinetic_energy_percent": {"O": 38, "Ge": 34, "Ba": 20}}, {"branches": 1, "range_cm-1": [426, 442], "kinetic_energy_percent": {"N": 63, "O": 20, "Ge": 17}}, {"branches": 2, "range_cm-1": [523, 542], "kinetic_energy_percent": {"O": 71, "Ge": 27}}, {"branches": 1, "range_cm-1": [552, 565], "kinetic_energy_percent": {"O": 71, "Ge": 26}}, {"branches": 11, "range_cm-1": [734, 827], "kinetic_energy_percent": {"O": 56, "N": 31, "Ge": 13}}, {"branches": 3, "range_cm-1": [834, 853], "kinetic_energy_percent": {"N": 50, "O": 43}}, {"branches": 3, "range_cm-1": [871, 892], "kinetic_energy_percent": {"N": 83, "O": 11}}], "zero_point_energy_meV_per_atom": 70.1, "vibrational_free_energy_meV_per_atom": {"50 K": 70, "100 K": 67, "200 K": 56, "298 K": 37, "600 K": -57, "1000 K": -236}, "vibrational_entropy_J_per_K_mol_atoms": {"50 K": 2.3, "100 K": 6.9, "200 K": 15.4, "298 K": 22.1, "600 K": 36.6, "1000 K": 48.6}, "isochoric_heat_capacity_J_per_K_mol_atoms": {"50 K": 4.3, "100 K": 9.3, "200 K": 15.2, "298 K": 18.5, "600 K": 22.7, "1000 K": 24.0}, "isochoric_specific_heat_at_298_K_J_per_g_K": 0.388, "mean_on_site_force_constant_N_per_m": {"Ba": 78, "Ge": 545, "O": 232, "N": 374}, "rms_displacement_along_one_axis_at_298_K_Å": {"Ba": 0.098, "Ge": 0.073, "O": 0.106, "N": 0.1}, "rms_displacement_along_one_axis_at_0_K_Å": {"Ba": 0.04, "Ge": 0.036, "O": 0.062, "N": 0.058}, "rms_displacement_by_axis_at_298_K_Å": {"Ba": {"c": 0.105, "perpendicular to c": 0.095}, "Ge": {"c": 0.082, "perpendicular to c": 0.068}, "O": {"c": 0.104, "perpendicular to c": 0.107}, "N": {"c": 0.131, "perpendicular to c": 0.08}}}, "ground_state": {"method": "r²SCAN", "program": "dft", "energy_above_hull_meV_per_atom": 1, "magnetic_order": "none"}, "notes_on_the_results": {"notes": ["The zone's boundary is listed only where a wave doubles the cell. The softest mode there has 56% of its kinetic energy on Ge, 16% on N, 15% on O and 13% on Ba, and moves the atoms mostly perpendicular to c. N moves furthest."]}, "run_times": {"this_property": ["r²SCAN single point (22 atoms, 48 k-points): 25 s on 4 vCPUs (AMD EPYC).", "r²SCAN single point, 198 runs: from 7 s to 31 s (both of those: 22 atoms, 48 k-points) on 16 vCPUs, summing to 57 min.", "r²SCAN DFPT permittivity and Born charges with their ground state (22 atoms, 36 k-points, further k-points of its own for the field's response): 17 s on 16 vCPUs (AMD EPYC).", "phonopy, phonon spectrum and thermal properties from given force constants (22 atoms): 8 s on 4 vCPUs (AMD EPYC).", "phonopy, phonon density of states from given force constants (22 atoms): 4 s on 4 vCPUs (AMD EPYC).", "phonopy, phonon dispersion from given force constants (22 atoms): 2 s on 4 vCPUs (AMD EPYC).", "Together these used 15 vCPU-hours."]}}